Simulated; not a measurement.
{"property": "how strain changes a point defect's energies", "host": "crystalline InGaZnO4 with Ga and Zn ordered", "formula": "InGaZnO4", "defect": "Li on a site of Zn paired with Sn on a site of In", "symbol": "Li_Zn–Sn_In", "method": "Plane-wave PAW DFT, in a supercell of 168 sites with one k-point away from Γ, Gaussian smearing of 0.01 eV and no symmetry, at 0 K and without vibrations, dispersion or spin–orbit coupling. Each charge starts from its own lowest site, structure and spin, which a search of many sites, rebonded shapes and random moves had found in r²SCAN and HSE06, without strain and with an older build. At the charge +1 the start is instead a lower state that another HSE06 run had found. HSE06 relaxed the atoms to 0.005 eV/Å without strain, and to 0.01 at each strain of the series. DD-r²SCAN, r²SCAN and HSEsol each moved the atoms again, without strain. Each method has its own lattice and elastic constants, and its cutoff's middle is 510 eV in HSE06, 570 eV in DD-r²SCAN, 570 eV in r²SCAN and 570 eV in HSEsol. DD-r²SCAN is a dielectric-dependent global hybrid on r²SCAN, whose 24.7% of exact exchange is the inverse of r²SCAN's optical permittivity. Each relaxed cell was searched for lower electronic states, with an open shell's net spin held. A strained one starts from the unstrained structure and magnetic order, so another form may come lower under strain. Dipoles come from the stress less the perfect supercell's, averaged over the defect's own symmetry. Charged formation energies have Kumagai and Oba's correction, with r²SCAN's static permittivity and its slope in the strain. Their dipoles take the band edge's own slope, in place of the program's estimated offset.", "known_error": "Against measurements, and as a share of their mean size, HSE06 missed the volumes of 12 dopants in Si, Ge, GaAs and diamond by 20% on average, the pressure shifts of 16 levels in Si, Ge, GaAs and InP by 19%, and the traceless dipoles of 6 defects in Si and diamond by 26%, with every clear sign right. Most of those levels' shifts are largely the band's own. No other host was checked, and so no oxide or nitride.", "definitions": "Strain and stress are positive in tension. The conventional cell's a lies along x and its b in the plane of x and y, and tensors are listed as xx, yy, zz, yz, xz and xy. The elastic dipole is minus the formation energy's slope in the strain, with the atoms' chemical potentials fixed. The relaxation volume is that energy's slope in the pressure, where 1 Å³ is 6.24 meV/GPa. It's the crystal's change of volume at a fixed number of sites. An atom's listed neighbours are only its nearest, and may leave out bonds that are over about a tenth longer. A charged defect's values depend on where its electrons go, and have the Fermi level tied to the valence band's top unless they name the conduction band. Where a strain splits either edge, dipoles and slopes take its mean, while the series takes the highest valence state and the lowest conduction one. Under biaxial strain the crystal is a film on the named plane with a free face, and under uniaxial stress a bar along the named direction with free sides, both by linear elasticity. The values hold only for the printed form and its copies under the host's symmetry. Any form on an unlike site or along an unlike bond wasn't strained, though it can lie close in energy and have slopes of the other sign.", "notes": ["At the charge +2: In the search this pair lay above its separated parts at every Fermi level, so it isn't bound, and would last only while they can't move.", "All the methods share a supercell and k-point that needn't have the host's symmetry. Where an unpaired electron has nearly equal orbitals to choose from, that can pick one or turn the dipole.", "r²SCAN has no value for the charge +2, since a carrier spread over the supercell.", "r²SCAN has no value for the charge +1, since its spin was shared out differently."], "host_crystal": {"space_group": "P2/m", "a_b_c_Å": {"HSE06": [5.751, 3.292, 8.862], "DD-r²SCAN": [5.718, 3.272, 8.774], "r²SCAN": [5.758, 3.296, 8.828], "HSEsol": [5.709, 3.269, 8.758]}, "β_in_HSE06_degrees": 103.1, "volume_per_atom_Å3": {"HSE06": 11.67, "DD-r²SCAN": 11.42, "r²SCAN": 11.65, "HSEsol": 11.37}, "bulk_modulus_GPa": {"HSE06": 171, "DD-r²SCAN": 189, "r²SCAN": 176, "HSEsol": 187}, "elastic_constants_in_HSE06_GPa": {"C11": 278, "C12": 146, "C13": 133, "C15": 8, "C22": 283, "C23": 132, "C25": -10, "C33": 206, "C35": 2, "C44": 73, "C46": -11, "C55": 71, "C66": 66}, "band_gap_eV": {"HSE06": 3.03, "DD-r²SCAN": 4.2, "r²SCAN": 1.79, "HSEsol": 3.04}, "gap_under_pressure_meV_per_GPa": {"HSE06": 23.1, "DD-r²SCAN": 23.0, "r²SCAN": 19.7, "HSEsol": 22.7}, "dipole_to_add_per_unit_charge_for_the_conduction_band_in_HSE06_eV": [6.1, 8.3, 1.0, 0.0, 0.0, 0.0]}, "states": [{"charge": 2, "net_spin_μB": 2, "structure_in_HSE06": {"point_group_within_0.04_Å": "1", "in_words": "One Sn has 6 O at 2.06 to 2.14 Å, and lies on a site of In, which in the perfect crystal has 6 neighbours at a mean 2.19 Å. One Li has 4 O at 1.88 to 2.09 Å, and lies on a site of Zn, which in the perfect crystal has 5 neighbours at a mean 2.06 Å. The host's other largest moves are O by 0.30 Å. The largest moments, in μB, are 0.80 on O and 0.76 on O.", "nearest_atoms_Å": ["Sn -0.43 -0.77 -1.48", "Li 0.43 0.77 1.47", "O -0.52 -0.78 1.93", "O 0.50 0.78 -0.51", "O -0.55 2.48 1.57", "O 2.51 0.85 1.65", "O -1.36 -2.33 -2.49", "O 0.50 -2.35 -0.51", "O -1.37 0.78 -2.51", "O -2.26 -0.77 -0.40", "O 1.38 -0.80 -2.62"]}, "Bader_charges_and_volumes_in_HSE06": "Sn +2.55 e and 10.2 Å³; Li +0.90 e and 3.0 Å³; the perfect host's Ga +1.99 e and 8.0 Å³; the perfect host's In +1.98 e and 11.6 Å³; the perfect host's O -1.33 e and 13.1 Å³; the perfect host's Zn +1.35 e and 9.8 Å³", "elastic_dipole_eV": {"HSE06": [0.4, -3.7, 9.8, 0.7, 0.6, -0.1], "DD-r²SCAN": [0.3, -3.6, 10.6, 0.6, 0.3, -0.1], "HSEsol": [0.3, -3.8, 9.7, 0.8, 0.6, -0.2]}, "relaxation_volume_Å3": {"HSE06": 4.1, "DD-r²SCAN": 3.7, "HSEsol": 3.2}, "relaxation_volume_with_the_Fermi_level_at_the_conduction_band_Å3": {"HSE06": 11.5, "DD-r²SCAN": 11.1, "HSEsol": 10.5}, "slopes_of_the_formation_energy": {"meV_per_%_of_biaxial_strain": {"(0 0 1)": {"HSE06": 158, "DD-r²SCAN": 163, "HSEsol": 154}}, "meV_per_%_of_strain_under_uniaxial_stress": {"[1 0 0]": {"HSE06": 29, "DD-r²SCAN": 28, "HSEsol": 24}}}}, {"charge": 1, "net_spin_μB": 1, "structure_in_HSE06": {"point_group_within_0.04_Å": "1", "in_words": "One Sn has 6 O at 2.04 to 2.13 Å, and lies on a site of In, which in the perfect crystal has 6 neighbours at a mean 2.19 Å. One Li has 4 O at 1.93 to 2.02 Å, and lies on a site of Zn, which in the perfect crystal has 5 neighbours at a mean 2.06 Å. The largest moments, in μB, are 0.80 on O.", "nearest_atoms_Å": ["Sn -0.49 -0.77 -1.48", "Li 0.49 0.77 1.47", "O -0.57 -0.78 1.94", "O 2.43 0.86 1.77", "O 0.43 0.78 -0.52", "O -0.60 2.47 1.59", "O -1.42 -2.33 -2.49", "O 0.44 -2.34 -0.51", "O -1.44 0.78 -2.51", "O -2.32 -0.77 -0.40", "O 1.32 -0.79 -2.61"]}, "Bader_charges_and_volumes_in_HSE06": "Sn +2.55 e and 10.2 Å³; Li +0.90 e and 3.0 Å³", "elastic_dipole_eV": {"HSE06": [-2.5, -6.2, 3.7, 0.5, 0.8, -0.2], "DD-r²SCAN": [-2.8, -6.4, 3.7, 0.4, 0.8, -0.2], "HSEsol": [-2.6, -6.2, 3.6, 0.6, 0.8, -0.2]}, "relaxation_volume_Å3": {"HSE06": -0.2, "DD-r²SCAN": -0.4, "HSEsol": -0.5}, "relaxation_volume_with_the_Fermi_level_at_the_conduction_band_Å3": {"HSE06": 3.5, "DD-r²SCAN": 3.3, "HSEsol": 3.2}, "slopes_of_the_formation_energy": {"meV_per_%_of_biaxial_strain": {"(0 0 1)": {"HSE06": 134, "DD-r²SCAN": 137, "HSEsol": 132}}, "meV_per_%_of_strain_under_uniaxial_stress": {"[1 0 0]": {"HSE06": 23, "DD-r²SCAN": 22, "HSEsol": 20}}}}, {"charge": 0, "net_spin_μB": 0, "structure_in_HSE06": {"point_group_within_0.1_Å": "1", "in_words": "One Li has 4 O at 1.96 to 2.02 Å, and lies on a site of Zn, which in the perfect crystal has 5 neighbours at a mean 2.06 Å. One Sn has 6 O at 2.04 to 2.14 Å, and lies on a site of In, which in the perfect crystal has 6 neighbours at a mean 2.19 Å.", "nearest_atoms_Å": ["Li 0.46 -0.81 1.50", "Sn -0.46 0.81 -1.49", "O -0.55 0.82 1.93", "O -0.56 -2.46 1.91", "O 2.46 -0.82 1.78", "O 0.46 -0.73 -0.52", "O 0.46 2.39 -0.51", "O -1.41 -0.73 -2.51", "O -1.39 2.38 -2.50", "O -2.29 0.83 -0.41", "O 1.35 0.83 -2.62"]}, "Bader_charges_and_volumes_in_HSE06": "Li +0.90 e and 3.0 Å³; Sn +2.55 e and 10.1 Å³", "elastic_dipole_eV": {"HSE06": [-4.9, -5.4, -3.7, -0.1, 0.0, 0.1], "DD-r²SCAN": [-5.2, -5.7, -4.4, -0.1, 0.0, 0.1], "r²SCAN": [-4.8, -5.3, -3.8, -0.1, 0.0, 0.1], "HSEsol": [-4.8, -5.4, -4.1, -0.1, 0.0, 0.1]}, "relaxation_volume_Å3": {"HSE06": -4.1, "DD-r²SCAN": -4.2, "r²SCAN": -4.0, "HSEsol": -4.0}, "slopes_of_the_formation_energy": {"meV_per_%_of_biaxial_strain": {"(0 0 1)": {"HSE06": 55, "DD-r²SCAN": 55, "r²SCAN": 53, "HSEsol": 52}}, "meV_per_%_of_strain_under_uniaxial_stress": {"[1 0 0]": {"HSE06": 16, "DD-r²SCAN": 15, "r²SCAN": 14, "HSEsol": 13}}}}], "levels": [{"transition": "(+2/+1)", "notes": ["In HSE06 and HSEsol it lies outside the gap."], "above_the_valence_band_eV": {"HSE06": -0.01, "DD-r²SCAN": 0.54, "HSEsol": -0.13}, "growth_of_its_distance_from_the_valence_band_meV_per_GPa": {"HSE06": -26, "DD-r²SCAN": -26, "HSEsol": -23}, "growth_of_its_distance_from_the_conduction_band_meV_per_GPa": {"HSE06": 49, "DD-r²SCAN": 49, "HSEsol": 46}}, {"transition": "(+1/0)", "above_the_valence_band_eV": {"HSE06": 0.41, "DD-r²SCAN": 1.0, "HSEsol": 0.26}, "growth_of_its_distance_from_the_valence_band_meV_per_GPa": {"HSE06": -25, "DD-r²SCAN": -23, "HSEsol": -22}, "growth_of_its_distance_from_the_conduction_band_meV_per_GPa": {"HSE06": 48, "DD-r²SCAN": 46, "HSEsol": 44}}], "agreement_of_the_methods": "Each of the defect's volumes and slopes has 3 to 4 methods. Of the 14 that aren't close to zero, they agree on every sign, and their range is a median 9% of the largest size. They agree on the order of the charges' volumes.", "series_in_HSE06": {"hydrostatic_pressure": {"volume_change_%": [-1.5, 0.0, 1.5], "pressure_GPa": [2.68, 0.0, -2.45], "band_gap_eV": [3.092, 3.032, 2.974], "charge_+2": {"change_in_formation_energy_meV": [55, 0, -64], "the_same_at_the_conduction_band_meV": [174, 0, -181], "mean_distance_from_Sn_to_its_6_nearest_O_Å": [2.085, 2.091, 2.098], "mean_distance_from_Li_to_its_4_nearest_O_Å": [1.963, 1.983, 2.003]}, "charge_+1": {"change_in_formation_energy_meV": [-9, 0, -1], "the_same_at_the_conduction_band_meV": [51, 0, -59], "mean_distance_from_Sn_to_its_6_nearest_O_Å": [2.083, 2.09, 2.097], "mean_distance_from_Li_to_its_4_nearest_O_Å": [1.958, 1.978, 1.999]}, "charge_0": {"change_in_formation_energy_meV": [-72, 0, 60], "mean_distance_from_Li_to_its_4_nearest_O_Å": [1.972, 1.995, 2.018], "mean_distance_from_Sn_to_its_6_nearest_O_Å": [2.082, 2.089, 2.096]}, "(+2/+1)_above_the_valence_band_eV": [-0.075, -0.011, 0.052], "notes": ["At -1.5% and 0, (+2/+1) lies in the valence band, so the charge +2 isn't stable in the gap there, though the supercell holds it."], "(+1/0)_above_the_valence_band_eV": [0.349, 0.413, 0.473]}, "biaxial_strain_on_(0 0 1)": {"strain_%": [-2.0, -1.0, 0.0, 1.0, 2.0], "stress_GPa": [-5.47, -2.64, 0.0, 2.47, 4.77], "volume_change_per_unit_strain": 0.71, "band_gap_eV": [3.303, 3.166, 3.032, 2.904, 2.783], "rise_of_the_valence_top_beyond_its_mean_slope_meV": [0, 0, 0, -1, -5], "charge_+2": {"change_in_formation_energy_meV": [-272, -143, 0, 156, 317], "the_same_at_the_conduction_band_meV": [269, 124, 0, -101, -182], "mean_distance_from_Sn_to_its_6_nearest_O_Å": [2.075, 2.083, 2.091, 2.099, 2.107], "mean_distance_from_Li_to_its_4_nearest_O_Å": [1.941, 1.962, 1.983, 2.003, 2.022]}, "charge_+1": {"change_in_formation_energy_meV": [-245, -128, 0, 136, 274], "the_same_at_the_conduction_band_meV": [26, 5, 0, 8, 25], "mean_distance_from_Sn_to_its_6_nearest_O_Å": [2.074, 2.082, 2.09, 2.098, 2.106], "mean_distance_from_Li_to_its_4_nearest_O_Å": [1.939, 1.96, 1.978, 1.997, 2.016]}, "charge_0": {"change_in_formation_energy_meV": [-104, -54, 0, 57, 115], "mean_distance_from_Li_to_its_4_nearest_O_Å": [1.958, 1.976, 1.995, 2.012, 2.029], "mean_distance_from_Sn_to_its_6_nearest_O_Å": [2.073, 2.081, 2.089, 2.097, 2.105]}, "(+2/+1)_above_the_valence_band_eV": [0.016, 0.004, -0.011, -0.031, -0.053], "notes": ["At 0, +1% and +2%, (+2/+1) lies in the valence band, so the charge +2 isn't stable in the gap there, though the supercell holds it."], "(+1/0)_above_the_valence_band_eV": [0.554, 0.487, 0.413, 0.333, 0.254]}, "uniaxial_stress_along_[1 0 0]": {"strain_%": [-1.0, 0.0, 1.0], "stress_GPa": [-1.73, 0.0, 1.7], "volume_change_per_unit_strain": 0.24, "band_gap_eV": [3.063, 3.032, 3.002], "charge_+2": {"change_in_formation_energy_meV": [-27, 0, 27], "the_same_at_the_conduction_band_meV": [34, 0, -34], "mean_distance_from_Sn_to_its_6_nearest_O_Å": [2.088, 2.091, 2.095], "mean_distance_from_Li_to_its_4_nearest_O_Å": [1.974, 1.983, 1.992]}, "charge_+1": {"change_in_formation_energy_meV": [-22, 0, 23], "the_same_at_the_conduction_band_meV": [8, 0, -7], "mean_distance_from_Sn_to_its_6_nearest_O_Å": [2.087, 2.09, 2.093], "mean_distance_from_Li_to_its_4_nearest_O_Å": [1.97, 1.978, 1.987]}, "charge_0": {"change_in_formation_energy_meV": [-15, 0, 16], "mean_distance_from_Li_to_its_4_nearest_O_Å": [1.987, 1.995, 2.002], "mean_distance_from_Sn_to_its_6_nearest_O_Å": [2.086, 2.089, 2.093]}, "(+2/+1)_above_the_valence_band_eV": [-0.006, -0.011, -0.015], "notes": ["At -1%, 0 and +1%, (+2/+1) lies in the valence band, so the charge +2 isn't stable in the gap there, though the supercell holds it."], "(+1/0)_above_the_valence_band_eV": [0.42, 0.413, 0.406]}}, "run_times": ["HSE06 relaxation and search for lower states of the perfect supercell, in the DFT code (168 atoms): 39 s on one H100.", "HSE06 relaxation and search for lower states, in the DFT code, 2 runs (168 atoms): 32 to 40 s each on one H200.", "HSE06 relaxations and searches for lower states under strain of the perfect supercell, in the DFT code, 3 runs (168 atoms): 62 to 110 s each on one H200.", "HSE06 relaxations and searches for lower states under strain, in the DFT code, 2 runs (168 atoms): 198 to 253 s each on one H200.", "HSE06 relaxation and search for lower states, in the DFT code (168 atoms): 41 s on one H100.", "HSE06 relaxations and searches for lower states under strain, in the DFT code (168 atoms): 277 s on one H100.", "DD-r²SCAN relaxation and search for lower states of the perfect supercell, in the DFT code (168 atoms): 48 s on one H200.", "DD-r²SCAN relaxation and search for lower states, in the DFT code, 2 runs (168 atoms): 44 to 62 s each on one H200.", "DD-r²SCAN relaxation and search for lower states, in the DFT code (168 atoms): 72 s on one H100.", "r²SCAN relaxation and search for lower states of the perfect supercell, in the DFT code (168 atoms): 88 s on 16 vCPUs (AMD EPYC).", "r²SCAN relaxation and search for lower states, in the DFT code, 3 runs (168 atoms): 94 to 975 s each on 16 vCPUs (AMD EPYC, AMD EPYC 9755, Intel Xeon).", "HSEsol relaxation and search for lower states of the perfect supercell, in the DFT code (168 atoms): 53 s on one H200.", "HSEsol relaxation and search for lower states, in the DFT code, 2 runs (168 atoms): 65 to 70 s each on one H100.", "HSEsol relaxation and search for lower states, in the DFT code (168 atoms): 43 s on one H200."]}